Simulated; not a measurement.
{"material": "F-43m BN(110) on I23 Bi₁₂GeO₂₀(110)", "family": "junctions of semiconductors and insulators", "design": {"substrate": "Bi12GeO20", "film": "BN F-43m", "fit": 1}, "method": "One abrupt interface between two stoichiometric slabs in vacuum, at 0 K, with the film strained to the substrate. Indices are on the axes of each space group's standard setting. Each crystal was relaxed beforehand in r²SCAN+rVV10 in VASP. The learned potential PET-MAD ranked its faces and endings, and with D3 chose the arrangement, and but for magnetic metals and some other magnets set the film's thinning and inner displacements and each slab's far face, which DFT holds as they are. r²SCAN+rVV10 in our DFT code (PAW, 480 eV, dipole correction) relaxed up to 6 Å on each side of the interface, and the same atoms of each slab alone, for up to three pairs of endings. The values are those of the pair with the highest work of separation less the cost of its two cuts, which is the potential's less what the bare slabs gain in DFT. Band edges are those of the unstrained bulk crystals in HSE06, plus any spin–orbit shift, lined up by the atoms' potentials in each slab's middle, and followed to the interface along any field there. The spin–orbit shifts of Bi₁₂GeO₂₀ are HSE06's own, on that build. They're how far the whole zone's edges move, against the mean potential, when the coupling is turned on.", "check_against_measurements": {"summary": "The valence offsets were compared with published measurements on 103 pairs, whatever face was measured, and the conduction offsets on 40, many of them derived from measured gaps. They were 0.91 and 0.93 eV off (root mean square). Half of the valence offsets were within 0.38 eV, but 19 missed by over 1 eV, and the worst by 3.9 eV. Sorted afterwards, those with a face that is said to be made neutral by a partly filled plane, or with a warning of a field, did no better than predicting no change, and those with a gap of over 6 eV were about 1.2 eV off. The work and the dipole are unchecked. About a fifth of the library was added after this comparison: most of its magnets, ordered alloys and semimetals, every crystal of over 24 atoms, and those with Pr, Nd or a noble gas.", "properties": {"valence offset": {"bar": "missed, with a mean error in a change of 0.92 eV, against a bar of 0.35 and 1.76 for predicting no change", "least_change_taken_as_resolved": "0.95 eV"}, "conduction offset": {"bar": "missed, with a mean error in a change of 0.70 eV, against a bar of 0.35 and 1.42 for predicting no change", "least_change_taken_as_resolved": "0.95 eV"}}}, "known_limit": "Our DFT code often warns that a k-mesh, which is shifted off Γ, lacks the crystal's symmetry. For 107 bulk crystals with that warning, the HSE06 gaps were within 0.1 eV of VASP's. Its effect on the slabs is untested.", "warnings": ["Only those faces of Bi₁₂GeO₂₀ that have small cells were tried, so it may have one of lower energy.", "Nothing tests how far the two crystals would react in time, or whether this interface could be grown. Other faces, endings or oxygen contents can give very different values."], "caution": "Some of these results are doubtful; see the notes after them.", "substrate": {"formula": "Bi12GeO20", "space_group": "I23", "lattice_lengths_A": [10.113, 10.113, 10.113], "face": "(110)", "cells_in_the_ending": 1, "outer_planes_before_relaxing": "Bi, O₄ at 0.9 Å, Bi₂ at 1.3 Å, O₂ at 1.8 Å (the cut goes through a plane of Bi₂, and leaves it partly filled, with Bi)", "on_the_relaxed_bare_face": "each element's outermost atom lies at a depth of 0.0 Å for Bi, 0.3 Å for O and 3.3 Å for Ge", "hse06_gap_eV": 3.22, "r2scan_rvv10_gap_without_spin_orbit_coupling_eV": 2.82, "spin_orbit_coupling_included": true, "bare_ionisation_energy_eV": 6.24, "bare_electron_affinity_eV": 3.02}, "film": {"formula": "BN", "space_group": "F-43m", "lattice_lengths_A": [3.611, 3.611, 3.611], "face": "(110)", "cells_in_the_ending": 1, "outer_planes_before_relaxing": "BN, BN at 1.3 Å, BN at 2.6 Å", "on_the_relaxed_bare_face": "each element's outermost atom lies at a depth of 0.0 Å for N and 0.2 Å for B", "note": "The lattice lengths are the unstrained crystal's, and the bare levels the strained film's.", "hse06_gap_eV": 5.79, "r2scan_rvv10_gap_without_spin_orbit_coupling_eV": 4.96, "spin_orbit_coupling_included": false, "bare_ionisation_energy_eV": 7.96, "bare_electron_affinity_eV": 2.17}, "fit": "8 cells of BN(110) on 1 of Bi₁₂GeO₂₀(110), with [1-1-2] along [1-1-1], in 72.3 Å² and 275 atoms; the film is strained by −1.0% and −1.0% in the plane and +0.3% along its normal", "values": {"valence_offset_eV": -0.0, "conduction_offset_eV": 2.57, "work_of_separation_J_per_m2": 1.05, "shortest_distance_across_A": 1.48, "interface_dipole_eV": 1.72, "alignment": "between types I and II, as the two valence edges are nearly level"}, "standard_errors": {}, "definitions": {"valence_offset_eV": "The film's valence edge less the substrate's.", "conduction_offset_eV": "The film's conduction edge less the substrate's.", "work_of_separation_J_per_m2": "The energy to part the interface into two relaxed slabs, with the film still strained.", "shortest_distance_across_A": "The shortest distance between an atom of the substrate and one of the film.", "interface_dipole_eV": "How far joining raises the film's levels against the substrate's, from where a common vacuum level puts them."}, "search": ["the learned potential PET-MAD, with D3's dispersion, relaxed 32 placings, and has a work of separation of 1.20 J/m² for this one", "Bi₁₂GeO₂₀ ends, before relaxing and in one cell of its face, in Bi, O₄ at 0.9 Å, Bi₂ at 1.3 Å, O₂ at 1.8 Å (the cut goes through a plane of Bi₂, and leaves it partly filled, with Bi)", "BN ends, before relaxing and in one cell of its face, in BN, BN at 1.3 Å, BN at 2.6 Å"], "other_endings": [], "bonding": "shortest distance across 1.48 Å (B–O, the film's atom first); contacts within 1.17 times their covalent radii and 0.7 Å of both atoms' shortest: B–O 4.1 per nm² at 1.48–1.51 Å, B–Bi 1.4 per nm² at 2.52 Å, N–Bi 1.4 per nm² at 2.56 Å", "structure": {"cell_A": [[8.758, 0.0, 0.0], [-2.919, 8.257, 0.0], [0.0, 0.0, 50.4]], "symbols": "Bi O O O O Bi Bi O O O Bi Bi Bi O Ge O O O O O Bi Bi Bi O O O Bi Bi O O O O Bi Bi O O O O Bi Bi O O O Bi Bi Bi O Ge O O O O O Bi Bi Bi O O O Bi Bi O O O O Bi Bi O O O O Bi Bi O O O Bi Bi Bi O Ge O O O O O Bi Bi Bi O O O Bi Bi O O O O Bi B N B N B N B N B N B N B N B N B N B N B N B N B N B N B N B N B N B N B N B N B N B N B N B N B N B N B N B N B N B N B N B N B N B N B N B N B N B N B N B N B N B N B N B N B N B N B N B N B N B N B N B N B N B N B N B N B N B N B N B N B N B N B N B N B N B N B N B N B N B N B N B N B N B N B N B N B N B N B N B N B N B N B N B N B N B N B N B N", "substrate_atoms": 99, "positions_from_the_learned_potential_A": [[3.99, 3.89, 7.64], [4.58, 6.09, 7.95], [2.21, 4.74, 8.25], [-1.0, 3.81, 8.34], [2.11, 8.01, 8.48], [6.62, 5.68, 8.78], [2.96, 0.21, 8.84], [3.49, 2.21, 9.0], [5.25, 4.15, 9.43], [0.71, 0.89, 9.6], [2.96, 6.45, 9.47], [0.62, 3.51, 9.59], [6.08, 2.1, 9.95], [0.5, 5.67, 10.11], [0.04, 0.05, 10.97], [7.04, 0.07, 11.01], [6.38, 6.57, 10.87], [3.36, 0.03, 10.94], [7.62, 3.2, 11.04], [5.09, 2.38, 11.82], [0.08, 6.32, 12.04], [2.97, 1.86, 12.12], [4.88, 4.93, 12.36], [0.63, 0.74, 12.48], [2.17, 6.31, 12.64], [0.75, 4.04, 12.87], [-0.93, 2.83, 13.17], [3.04, 8.07, 13.38], [6.61, 4.65, 13.52], [3.51, 0.58, 13.7], [3.69, 3.74, 13.75], [4.7, 6.64, 13.79], [-2.16, 7.54, 14.53], [1.99, 4.6, 14.6], [1.78, 2.51, 15.34], [8.13, 0.59, 15.38], [2.29, 7.63, 15.43], [-0.74, 3.65, 15.61], [3.67, 1.43, 15.75], [5.9, 4.19, 15.96], [6.43, 6.19, 16.29], [2.29, 0.03, 16.46], [3.51, 4.96, 16.69], [0.12, 2.15, 16.78], [3.67, 7.55, 17.0], [0.12, 6.29, 17.11], [6.43, 1.49, 17.29], [2.92, 4.13, 18.14], [1.15, 4.13, 18.14], [3.51, 2.46, 18.14], [6.35, 4.13, 18.14], [1.78, 7.36, 18.14], [-0.74, 6.56, 18.99], [5.9, 2.21, 19.17], [5.89, 5.98, 19.28], [1.99, 0.83, 19.5], [3.51, 4.96, 19.59], [-0.74, 2.17, 19.82], [3.69, 8.13, 19.99], [1.99, 6.96, 20.32], [0.12, 3.94, 20.53], [3.69, 0.52, 20.68], [6.43, 4.71, 20.85], [-2.15, 7.86, 20.9], [1.78, 2.51, 20.94], [3.67, 3.41, 21.68], [7.83, 0.47, 21.75], [4.7, 6.64, 22.49], [2.29, 4.72, 22.53], [-0.63, 3.5, 22.58], [2.18, 7.78, 22.76], [6.59, 5.55, 22.9], [2.98, 0.06, 23.11], [3.54, 2.05, 23.43], [5.19, 4.19, 23.68], [0.63, 0.93, 23.75], [3.09, 6.27, 23.94], [0.79, 3.47, 24.13], [5.88, 2.2, 24.28], [0.53, 5.68, 24.38], [0.09, 0.05, 25.17], [4.17, 8.19, 25.17], [-2.2, 6.66, 25.16], [3.21, 0.1, 25.39], [7.56, 3.24, 25.32], [5.22, 1.87, 26.31], [-0.14, 6.48, 26.17], [3.22, 1.79, 27.09], [5.51, 5.25, 27.49], [0.61, 0.8, 26.67], [2.12, 6.52, 26.73], [1.0, 3.78, 26.86], [-0.64, 2.58, 27.32], [6.15, 0.02, 27.46], [7.12, 4.38, 28.55], [4.2, 0.36, 28.5], [3.84, 4.01, 27.06], [4.09, 6.48, 28.63], [2.2, 4.99, 28.2], [4.79, 6.09, 42.53], [4.6, 4.68, 42.76], [5.37, 4.13, 41.51], [6.81, 4.66, 41.49], [-1.2, 4.13, 40.17], [4.63, 4.65, 40.19], [5.36, 4.13, 38.92], [6.82, 4.65, 38.92], [4.63, 6.2, 37.64], [4.63, 4.65, 37.64], [5.36, 4.13, 36.35], [6.82, 4.65, 36.36], [-1.21, 4.13, 35.07], [4.63, 4.65, 35.07], [5.36, 4.13, 33.79], [6.82, 4.65, 33.79], [-1.22, 4.13, 32.51], [4.64, 4.65, 32.52], [5.38, 4.14, 31.21], [6.82, 4.66, 31.2], [-1.15, 4.09, 29.9], [4.61, 4.66, 30.0], [6.25, 1.96, 42.53], [6.06, 0.55, 42.76], [6.83, 0.0, 41.51], [8.27, 0.53, 41.49], [0.26, 0.0, 40.17], [6.09, 0.52, 40.19], [6.82, 0.0, 38.92], [8.28, 0.52, 38.92], [6.09, 2.07, 37.64], [6.09, 0.52, 37.64], [6.82, 0.0, 36.35], [8.28, 0.52, 36.36], [0.25, 0.0, 35.07], [6.09, 0.52, 35.07], [6.82, 0.0, 33.79], [8.28, 0.52, 33.79], [-2.67, 8.25, 32.54], [6.09, 0.52, 32.52], [3.9, 8.25, 31.21], [8.27, 0.52, 31.23], [-2.51, 8.14, 30.19], [6.07, 0.54, 29.97], [3.33, 4.02, 42.53], [3.14, 2.61, 42.76], [3.91, 2.07, 41.51], [5.35, 2.59, 41.49], [6.1, 2.07, 40.17], [3.18, 2.58, 40.19], [3.9, 2.07, 38.92], [5.36, 2.58, 38.92], [3.17, 4.13, 37.64], [3.17, 2.58, 37.64], [3.9, 2.07, 36.35], [5.36, 2.58, 36.36], [6.09, 2.07, 35.07], [3.17, 2.58, 35.07], [3.9, 2.07, 33.79], [5.36, 2.58, 33.79], [6.09, 2.07, 32.54], [3.18, 2.58, 32.52], [3.92, 2.05, 31.22], [5.36, 2.59, 31.21], [6.28, 1.95, 30.21], [3.11, 2.62, 29.96], [0.41, 6.09, 42.53], [0.22, 4.68, 42.76], [0.99, 4.13, 41.51], [2.43, 4.66, 41.49], [3.18, 4.13, 40.17], [0.26, 4.65, 40.19], [0.98, 4.13, 38.92], [2.44, 4.65, 38.92], [0.25, 6.2, 37.64], [0.25, 4.65, 37.64], [0.98, 4.13, 36.35], [2.44, 4.65, 36.36], [3.17, 4.13, 35.07], [0.25, 4.65, 35.07], [0.98, 4.13, 33.79], [2.44, 4.65, 33.79], [3.19, 4.13, 32.55], [0.25, 4.65, 32.53], [0.98, 4.14, 31.23], [2.44, 4.66, 31.25], [3.33, 4.03, 30.22], [0.25, 4.68, 30.0], [1.87, 8.15, 42.53], [1.68, 6.74, 42.76], [2.45, 6.2, 41.51], [3.89, 6.72, 41.49], [4.64, 6.2, 40.17], [1.72, 6.71, 40.19], [2.44, 6.2, 38.92], [3.9, 6.71, 38.92], [4.63, 0.0, 37.64], [1.71, 6.71, 37.64], [2.44, 6.2, 36.35], [3.9, 6.71, 36.36], [4.63, 6.2, 35.07], [1.71, 6.71, 35.07], [2.44, 6.2, 33.79], [3.9, 6.71, 33.79], [4.63, 6.2, 32.51], [1.71, 6.72, 32.52], [2.45, 6.22, 31.22], [3.89, 6.73, 31.22], [4.66, 6.19, 29.97], [1.66, 6.73, 29.98], [1.87, 1.96, 42.53], [1.68, 0.55, 42.76], [2.45, 0.0, 41.51], [3.89, 0.53, 41.49], [4.64, 0.0, 40.17], [1.72, 0.52, 40.19], [2.44, 0.0, 38.92], [3.9, 0.52, 38.92], [1.71, 2.07, 37.64], [1.71, 0.52, 37.64], [2.44, 0.0, 36.35], [3.9, 0.52, 36.36], [4.63, 0.0, 35.07], [1.71, 0.52, 35.07], [2.44, 0.0, 33.79], [3.9, 0.52, 33.79], [4.63, 0.01, 32.51], [1.71, 0.52, 32.52], [2.45, 0.01, 31.22], [3.89, 0.53, 31.2], [1.73, 8.25, 29.88], [1.67, 0.57, 29.95], [-1.05, 4.02, 42.53], [7.51, 2.61, 42.76], [-0.47, 2.07, 41.51], [0.97, 2.59, 41.49], [1.72, 2.07, 40.17], [7.55, 2.58, 40.19], [-0.48, 2.07, 38.92], [0.98, 2.58, 38.92], [-1.21, 4.13, 37.64], [7.55, 2.58, 37.64], [-0.48, 2.07, 36.35], [0.98, 2.58, 36.36], [1.71, 2.07, 35.07], [7.55, 2.58, 35.07], [-0.48, 2.07, 33.79], [0.98, 2.58, 33.79], [1.73, 2.06, 32.56], [7.55, 2.58, 32.52], [-0.47, 2.06, 31.23], [0.97, 2.6, 31.25], [1.85, 1.96, 30.23], [7.56, 2.57, 30.0], [-2.51, 8.15, 42.53], [6.06, 6.74, 42.76], [-1.93, 6.2, 41.51], [-0.49, 6.72, 41.49], [0.26, 6.2, 40.17], [6.09, 6.71, 40.19], [-1.94, 6.2, 38.92], [-0.48, 6.71, 38.92], [0.25, 0.0, 37.64], [6.09, 6.71, 37.64], [-1.94, 6.2, 36.35], [-0.48, 6.71, 36.36], [0.25, 6.2, 35.07], [6.09, 6.71, 35.07], [-1.94, 6.2, 33.79], [-0.48, 6.71, 33.79], [0.25, 6.2, 32.55], [6.09, 6.71, 32.52], [-1.95, 6.19, 31.2], [-0.5, 6.73, 31.23], [0.39, 6.09, 30.24], [6.08, 6.74, 29.97]], "relaxed_positions_A": [[3.99, 3.89, 7.64], [4.58, 6.09, 7.95], [2.21, 4.74, 8.25], [-1.0, 3.81, 8.34], [2.11, 8.01, 8.48], [6.62, 5.68, 8.78], [2.96, 0.21, 8.84], [3.49, 2.21, 9.0], [5.25, 4.15, 9.43], [0.71, 0.89, 9.6], [2.96, 6.45, 9.47], [0.62, 3.51, 9.59], [6.08, 2.1, 9.95], [0.5, 5.67, 10.11], [0.04, 0.05, 10.97], [7.04, 0.07, 11.01], [6.38, 6.57, 10.87], [3.36, 0.03, 10.94], [7.62, 3.2, 11.04], [5.09, 2.38, 11.82], [0.08, 6.32, 12.04], [2.97, 1.86, 12.12], [4.88, 4.93, 12.36], [0.63, 0.74, 12.48], [2.17, 6.31, 12.64], [0.75, 4.04, 12.87], [-0.93, 2.83, 13.17], [3.04, 8.07, 13.38], [6.61, 4.65, 13.52], [3.51, 0.58, 13.7], [3.69, 3.74, 13.75], [4.7, 6.64, 13.79], [-2.16, 7.54, 14.53], [1.99, 4.6, 14.6], [1.78, 2.51, 15.34], [8.13, 0.59, 15.38], [2.29, 7.63, 15.43], [-0.74, 3.65, 15.61], [3.67, 1.43, 15.75], [5.9, 4.19, 15.96], [6.43, 6.19, 16.29], [2.29, 0.03, 16.46], [3.51, 4.96, 16.69], [0.12, 2.15, 16.78], [3.67, 7.55, 17.0], [0.12, 6.29, 17.11], [6.43, 1.49, 17.29], [2.92, 4.13, 18.14], [1.15, 4.13, 18.14], [3.51, 2.46, 18.14], [6.35, 4.13, 18.14], [1.78, 7.36, 18.14], [-0.74, 6.56, 18.99], [5.9, 2.21, 19.17], [5.89, 5.98, 19.28], [1.99, 0.83, 19.5], [3.51, 4.96, 19.59], [-0.74, 2.17, 19.82], [3.69, 8.13, 19.99], [1.99, 6.96, 20.32], [0.12, 3.94, 20.53], [3.69, 0.52, 20.68], [6.43, 4.71, 20.85], [-2.15, 7.86, 20.9], [1.78, 2.51, 20.94], [3.67, 3.41, 21.68], [7.83, 0.47, 21.75], [4.7, 6.64, 22.49], [2.29, 4.72, 22.53], [-0.63, 3.5, 22.58], [2.18, 7.78, 22.76], [6.59, 5.55, 22.9], [2.98, 0.06, 23.11], [3.56, 2.05, 23.42], [5.18, 4.19, 23.64], [0.63, 0.91, 23.71], [3.09, 6.28, 23.94], [0.79, 3.49, 24.12], [5.88, 2.21, 24.28], [0.51, 5.69, 24.39], [0.08, 0.06, 25.15], [4.16, 8.23, 25.11], [-2.21, 6.67, 25.15], [3.21, 0.1, 25.38], [7.56, 3.29, 25.3], [5.22, 1.87, 26.29], [-0.16, 6.48, 26.18], [3.22, 1.78, 27.06], [5.5, 5.24, 27.49], [0.61, 0.84, 26.62], [2.11, 6.53, 26.74], [0.98, 3.8, 26.85], [-0.67, 2.61, 27.3], [6.15, 0.0, 27.47], [7.13, 4.39, 28.54], [4.21, 0.37, 28.5], [3.82, 4.01, 27.03], [4.08, 6.5, 28.63], [2.19, 4.98, 28.19], [4.79, 6.09, 42.55], [4.6, 4.68, 42.77], [5.37, 4.14, 41.53], [6.81, 4.66, 41.51], [-1.2, 4.14, 40.19], [4.64, 4.65, 40.21], [5.36, 4.14, 38.93], [6.82, 4.65, 38.93], [4.63, 6.2, 37.65], [4.64, 4.65, 37.65], [5.36, 4.14, 36.37], [6.82, 4.65, 36.37], [-1.2, 4.14, 35.09], [4.64, 4.65, 35.09], [5.36, 4.14, 33.81], [6.82, 4.65, 33.81], [-1.21, 4.14, 32.51], [4.64, 4.65, 32.53], [5.39, 4.13, 31.21], [6.82, 4.65, 31.2], [-1.15, 4.09, 29.91], [4.62, 4.65, 29.99], [6.25, 1.96, 42.55], [6.06, 0.55, 42.77], [6.83, 0.01, 41.53], [8.27, 0.54, 41.51], [0.26, 0.01, 40.19], [6.1, 0.52, 40.21], [6.82, 0.01, 38.93], [8.28, 0.52, 38.93], [6.09, 2.07, 37.65], [6.1, 0.52, 37.65], [6.82, 0.01, 36.37], [8.28, 0.52, 36.37], [0.26, 0.01, 35.09], [6.1, 0.52, 35.09], [6.82, 0.01, 33.81], [8.28, 0.52, 33.81], [-2.66, 8.25, 32.55], [6.1, 0.53, 32.53], [3.9, 8.24, 31.22], [8.28, 0.52, 31.25], [-2.52, 8.15, 30.21], [6.08, 0.55, 29.97], [3.33, 4.03, 42.55], [3.14, 2.62, 42.77], [3.91, 2.07, 41.53], [5.35, 2.6, 41.51], [6.1, 2.07, 40.19], [3.18, 2.59, 40.21], [3.9, 2.07, 38.93], [5.37, 2.59, 38.93], [3.17, 4.14, 37.65], [3.18, 2.59, 37.65], [3.9, 2.07, 36.37], [5.37, 2.59, 36.37], [6.09, 2.07, 35.09], [3.18, 2.59, 35.09], [3.9, 2.07, 33.81], [5.37, 2.59, 33.81], [6.11, 2.07, 32.56], [3.19, 2.59, 32.53], [3.92, 2.04, 31.21], [5.36, 2.58, 31.23], [6.27, 1.95, 30.22], [3.11, 2.61, 29.96], [0.41, 6.09, 42.55], [0.22, 4.68, 42.77], [0.99, 4.14, 41.53], [2.43, 4.66, 41.51], [3.18, 4.14, 40.19], [0.26, 4.65, 40.21], [0.99, 4.14, 38.93], [2.45, 4.65, 38.93], [0.26, 6.2, 37.65], [0.26, 4.65, 37.65], [0.99, 4.14, 36.37], [2.45, 4.65, 36.37], [3.17, 4.14, 35.09], [0.26, 4.65, 35.09], [0.99, 4.14, 33.81], [2.45, 4.65, 33.81], [3.19, 4.14, 32.55], [0.26, 4.65, 32.54], [0.98, 4.13, 31.23], [2.44, 4.66, 31.26], [3.33, 4.03, 30.22], [0.25, 4.68, 30.0], [1.87, 8.16, 42.55], [1.68, 6.75, 42.77], [2.45, 6.2, 41.53], [3.89, 6.73, 41.51], [4.64, 6.2, 40.19], [1.72, 6.72, 40.21], [2.44, 6.2, 38.93], [3.91, 6.72, 38.93], [4.63, 0.01, 37.65], [1.72, 6.72, 37.65], [2.44, 6.2, 36.37], [3.91, 6.72, 36.37], [4.63, 6.2, 35.09], [1.72, 6.72, 35.09], [2.44, 6.2, 33.81], [3.91, 6.72, 33.81], [4.63, 6.2, 32.52], [1.72, 6.73, 32.54], [2.44, 6.22, 31.23], [3.88, 6.72, 31.23], [4.66, 6.19, 29.97], [1.66, 6.73, 29.98], [1.87, 1.96, 42.55], [1.68, 0.55, 42.77], [2.45, 0.01, 41.53], [3.89, 0.54, 41.51], [4.64, 0.01, 40.19], [1.72, 0.52, 40.21], [2.44, 0.01, 38.93], [3.91, 0.52, 38.93], [1.72, 2.07, 37.65], [1.72, 0.52, 37.65], [2.44, 0.01, 36.37], [3.91, 0.52, 36.37], [4.63, 0.01, 35.09], [1.72, 0.52, 35.09], [2.44, 0.01, 33.81], [3.91, 0.52, 33.81], [4.64, 0.02, 32.52], [1.72, 0.52, 32.54], [2.46, 0.01, 31.21], [3.89, 0.52, 31.2], [1.73, 8.25, 29.89], [1.66, 0.57, 29.97], [-1.05, 4.03, 42.55], [7.52, 2.62, 42.77], [-0.47, 2.07, 41.53], [0.97, 2.6, 41.51], [1.72, 2.07, 40.19], [7.56, 2.59, 40.21], [-0.47, 2.07, 38.93], [0.99, 2.59, 38.93], [-1.2, 4.14, 37.65], [7.55, 2.59, 37.65], [-0.47, 2.07, 36.37], [0.99, 2.59, 36.37], [1.72, 2.07, 35.09], [7.55, 2.59, 35.09], [-0.47, 2.07, 33.81], [0.99, 2.59, 33.81], [1.73, 2.07, 32.56], [7.56, 2.59, 32.54], [-0.47, 2.06, 31.24], [0.97, 2.6, 31.26], [1.84, 1.97, 30.24], [7.56, 2.57, 30.0], [-2.51, 8.16, 42.55], [6.06, 6.75, 42.77], [-1.93, 6.2, 41.53], [-0.49, 6.73, 41.51], [0.26, 6.2, 40.19], [6.1, 6.72, 40.21], [-1.93, 6.2, 38.93], [-0.47, 6.72, 38.93], [0.26, 0.01, 37.65], [6.1, 6.72, 37.65], [-1.93, 6.2, 36.37], [-0.47, 6.72, 36.37], [0.26, 6.2, 35.09], [6.1, 6.72, 35.09], [-1.93, 6.2, 33.81], [-0.47, 6.72, 33.81], [0.26, 6.2, 32.56], [6.09, 6.71, 32.54], [-1.95, 6.18, 31.2], [-0.5, 6.72, 31.24], [0.39, 6.09, 30.24], [6.07, 6.75, 29.97]], "largest_force_eV_per_A": 0.234}, "notes_on_the_results": {"warnings": ["Bi₁₂GeO₂₀'s bare levels, and so the dipole, are those of its partly filled plane, and may be far from a real surface's. So may the line-up, where the crystals hardly bond.", "The comparison with measurements had no search of the whole zone, and took every spin–orbit shift from r²SCAN, so it doesn't test how the edges of Bi₁₂GeO₂₀ are found here."]}, "run_times": ["structure search with the learned potential PET-MAD and D3 (275 atoms): 1,498 s on 16 vCPUs (AMD EPYC).", "r²SCAN+rVV10 potentials and edges of a bulk crystal in our DFT code, 2 runs (2 to 33 atoms): 5 to 10 s each on 16 vCPUs (AMD EPYC).", "HSE06 band edges of a bulk crystal in our DFT code (33 atoms): 19 s on 60 vCPUs (AMD EPYC).", "HSE06 band edges of a bulk crystal in our DFT code (2 atoms): 6 s on 16 vCPUs (AMD EPYC).", "r²SCAN+rVV10 relaxation of a slab in our DFT code, 3 runs (99 to 275 atoms): 86 to 901 s each on 16 vCPUs (AMD EPYC).", "r²SCAN+rVV10 single point of a slab in our DFT code (275 atoms): 253 s on 60 vCPUs (Intel Xeon).", "r²SCAN+rVV10 single point of a slab in our DFT code, 2 runs (99 to 176 atoms): 75 to 115 s each on 16 vCPUs (AMD EPYC, Intel Xeon).", "HSE06 band edges of Bi₁₂GeO₂₀, at listed points and over the zone, in our DFT code (33 atoms): 41 s on 16 vCPUs (AMD EPYC).", "HSE06 band edges of Bi₁₂GeO₂₀ over the zone, without and with spin–orbit coupling, each started from r²SCAN, in our DFT code (33 atoms): 782 s on 16 vCPUs (Intel Xeon).", "HSE06 band edges of BN, at listed points and over the zone, in our DFT code (2 atoms): 7 s on 16 vCPUs (AMD EPYC)."]}